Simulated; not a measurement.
{"material": "Fm-3m HoAs(100) on F-43m CdSe(100)", "family": "metals on semiconductors and insulators", "design": {"substrate": "CdSe F-43m", "film": "HoAs", "fit": 1}, "method": "One abrupt interface between two stoichiometric slabs in vacuum, at 0 K, with the film strained to the substrate. Indices are on the axes of each space group's standard setting. Each crystal was relaxed beforehand in r²SCAN+rVV10 in VASP. The learned potential PET-MAD ranked its faces and endings, and with D3 chose the arrangement, and but for magnetic metals and some other magnets set the film's thinning and inner displacements and each slab's far face, which DFT holds as they are. r²SCAN+rVV10 in our DFT code (PAW, 480 eV, dipole correction) relaxed up to 6 Å on each side of the interface, and the same atoms of each slab alone, for up to three pairs of endings. The values are those of the pair with the highest work of separation less the cost of its two cuts, which is the potential's less what the bare slabs gain in DFT. Band edges are those of the unstrained bulk crystals in HSE06, plus any spin–orbit shift from r²SCAN in VASP, lined up by the atoms' potentials in each slab's middle, and followed to the interface along any field there.", "check_against_measurements": {"summary": "The barriers were compared with published measurements on 249 pairs, whatever face was measured and with a pair's two barriers related by its measured gap, and were 0.45 eV off for electrons and 0.53 for holes (root mean square), with the largest misses on wide gaps. Their differences between two substrates under one metal beat predicting none, though for electrons only narrowly without the gaps of over 5 eV, but those between two metals on one substrate didn't: they were 0.44 eV off against 0.38, though 70% of those measured at 0.2 eV or more had the right sign. The works were compared with those of 62 pairs, mostly from liquid drops on ceramics or glass and then raised by 28% (the median by which the solid metals' calculated surface energies exceed their liquids' measured surface tensions), and were 0.76 J/m² too high on average, most of all on nitrides, SiC and diamond, and their differences were worse than predicting none (1.04 against 0.54 J/m²). The dipole is unchecked. Where two metals' barriers were calculated to differ by 0.65 eV or more, the measured difference was typically a third of that, so a ranking of metals is the calculation's, and may not hold in real contacts. The 25 electron barriers that were calculated at 0.6 eV or less, with 1.5 eV or more for holes, were 0.5 eV too low on average. About a fifth of the library was added after this comparison: most of its magnets, ordered alloys and semimetals, every crystal of over 24 atoms, and those with Pr, Nd or a noble gas. Eleven electron barriers with those metals, seven of them Cr's, were then 0.77 eV off, or 0.43 without Cr on BN, which was 2.2 eV too low. Three more were stopped unfinished.", "properties": {"electron barrier": {"bar": "missed, with an error in a change of substrate of 0.63 eV, against a bar of 0.40 and 1.31 for predicting no change", "least_change_taken_as_resolved": "0.65 eV"}, "hole barrier": {"bar": "missed, with an error in a change of substrate of 0.80 eV, against a bar of 0.40 and 1.71 for predicting no change", "least_change_taken_as_resolved": "0.8 eV"}}, "failed": {"a barrier's change between two metals on one substrate": "an error of 0.44 eV, against a bar of 0.40 and 0.38 for predicting no change", "work of separation": "an error in a change of 1.04 J/m², against a bar of 0.45 and 0.54 for predicting no change"}}, "known_limit": "Against measurements of liquid metals on crystals with a gap, this method's works of separation did worse than predicting no change. They are those of ideal, clean faces, and can be many times the measured ones, above all on diamond, SiC and nitrides. Where our DFT code holds a lanthanide's 4f shell in the core, it uses pslibrary's PAW files with an added f projector. That projector was set by agreement with VASP, so a repeat in VASP isn't wholly independent. Our DFT code often warns that a k-mesh, which is shifted off Γ, lacks the crystal's symmetry. For 107 bulk crystals with that warning, the HSE06 gaps were within 0.1 eV of VASP's. Its effect on the slabs is untested.", "warnings": ["The 4f electrons of Ho are held in the core, as for a trivalent atom, by pslibrary's PAW files with an added f projector that was set by agreement with VASP.", "Nothing tests how far the two crystals would react in time, or whether this interface could be grown. Other faces, endings or oxygen contents can give very different values."], "caution": "Some of these results are doubtful; see the notes after them.", "substrate": {"formula": "CdSe", "space_group": "F-43m", "lattice_lengths_A": [6.111, 6.111, 6.111], "face": "(100)", "cells_in_the_ending": 2, "outer_planes_before_relaxing": "Cd, Se₂ at 1.5 Å", "on_the_relaxed_bare_face": "each element's outermost atom lies at a depth of 0.0 Å for Cd and 0.1 Å for Se", "hse06_gap_eV": 1.39, "r2scan_rvv10_gap_without_spin_orbit_coupling_eV": 1.01, "spin_orbit_coupling_included": true, "bare_ionisation_energy_eV": 5.83, "bare_electron_affinity_eV": 4.44}, "film": {"formula": "HoAs", "space_group": "Fm-3m", "lattice_lengths_A": [5.763, 5.763, 5.763], "face": "(100)", "cells_in_the_ending": 1, "outer_planes_before_relaxing": "HoAs, HoAs at 2.9 Å", "on_the_relaxed_bare_face": "each element's outermost atom lies at a depth of 0.0 Å for As and 0.2 Å for Ho", "note": "The lattice lengths are the unstrained crystal's, and the bare levels the strained film's.", "bare_work_function_eV": 4.04}, "fit": "9 cells of HoAs(100) on 8 of CdSe(100), with [01-1] along [001], in 149.4 Å² and 200 atoms; the film is strained by +0.0% and +0.0% in the plane and +0.2% along its normal", "values": {"electron_barrier_eV": 0.04, "hole_barrier_eV": 1.35, "work_of_separation_J_per_m2": 0.63, "shortest_distance_across_A": 2.65, "interface_dipole_eV": -0.44}, "standard_errors": {"electron_barrier_eV": 0.2, "hole_barrier_eV": 0.2, "interface_dipole_eV": 0.2}, "definitions": {"electron_barrier_eV": "The substrate's conduction edge less the Fermi level.", "hole_barrier_eV": "The Fermi level less the substrate's valence edge.", "work_of_separation_J_per_m2": "The energy to part the interface into two relaxed slabs, with the film still strained.", "shortest_distance_across_A": "The shortest distance between an atom of the substrate and one of the film.", "interface_dipole_eV": "How far joining raises the film's levels against the substrate's, from where a common vacuum level puts them.", "standard_errors": "Rough allowances for tied endings, a field in a slab, charge in r²SCAN's bands or a semimetal's gap on the k-mesh. They aren't statistical, and leave out the method's own error."}, "search": ["the learned potential PET-MAD, with D3's dispersion, relaxed 32 placings of 2 pairs of endings, and has a work of separation of 0.65 J/m² for this one", "CdSe(100) is made neutral by a partly filled outer plane, and ends, before relaxing and in 2 cells of its face, in Cd, Se₂ at 1.5 Å", "HoAs ends, before relaxing and in one cell of its face, in HoAs, HoAs at 2.9 Å", "the potential has no spin, and was given Y in place of Ho"], "other_endings": ["in the same DFT with CdSe ending in Se, Cd₂ at 1.5 Å, which ranks 0.37 J/m² behind: electron barrier −0.09 eV, hole barrier 1.48 eV, dipole −1.57 eV and work of separation 0.55 J/m², with a bare ionisation energy of 7.09 eV for CdSe and As–Cd nearest across (its joined cell's furthest atom, of Cd, moved 2.58 Å; less sure, for charge in r²SCAN's own bands, a negative barrier and a rearranged joined cell)"], "bonding": "shortest distance across 2.65 Å (As–Cd, the film's atom first); contacts within 1.17 times their covalent radii and 0.7 Å of both atoms' shortest: As–Cd 2.7 per nm² at 2.65–2.69 Å, Ho–Se 5.4 per nm² at 3.09–3.55 Å, Ho–Cd 1.3 per nm² at 3.23 Å", "structure": {"cell_A": [[8.642, 8.642, 0.0], [-8.642, 8.642, 0.0], [0.0, 0.0, 48.0]], "symbols": "Cd Se Se Cd Cd Se Se Cd Cd Se Se Cd Cd Se Se Cd Cd Se Se Cd Cd Se Se Cd Cd Se Se Cd Cd Se Se Cd Cd Se Se Cd Cd Se Se Cd Cd Se Se Cd Cd Se Se Cd Cd Se Se Cd Cd Se Se Cd Cd Se Se Cd Cd Se Se Cd Cd Se Se Cd Cd Se Se Cd Cd Se Se Cd Cd Se Se Cd Cd Se Se Cd Cd Se Se Cd Cd Se Se Cd Cd Se Se Cd Cd Se Se Cd Cd Se Se Cd Cd Se Se Cd Cd Se Se Cd Cd Se Se Cd Cd Se Se Cd Cd Se Se Cd Cd Se Se Cd Ho As Ho As Ho As Ho As Ho As Ho As Ho As Ho As Ho As Ho As Ho As Ho As Ho As Ho As Ho As Ho As Ho As Ho As Ho As Ho As Ho As Ho As Ho As Ho As Ho As Ho As Ho As Ho As Ho As Ho As Ho As Ho As Ho As Ho As Ho As Ho As", "substrate_atoms": 128, "positions_from_the_learned_potential_A": [[8.63, 8.64, 7.26], [1.87, 4.32, 7.38], [-1.88, 4.32, 7.38], [-2.16, 6.48, 8.94], [6.48, 10.8, 8.94], [-0.0, 2.15, 10.49], [-0.01, 6.5, 10.49], [-4.32, 4.32, 12.0], [0.0, 4.32, 12.0], [2.16, 4.32, 13.53], [-2.16, 4.32, 13.53], [2.16, 2.16, 15.06], [-2.16, 2.16, 15.06], [-0.0, 2.16, 16.59], [0.0, 6.48, 16.59], [-8.64, 8.64, 18.11], [0.0, 4.32, 18.11], [2.16, 4.32, 19.64], [-2.16, 4.32, 19.64], [-2.16, 6.48, 21.17], [-2.16, 2.16, 21.17], [0.0, 2.16, 22.7], [0.0, 6.48, 22.7], [-8.64, 8.64, 24.22], [0.0, 4.32, 24.22], [2.15, 4.44, 25.75], [-2.15, 4.44, 25.75], [2.12, 2.2, 27.08], [2.24, 6.48, 27.47], [-0.01, 1.57, 28.58], [0.01, 6.41, 29.0], [-0.01, 3.91, 29.45], [4.31, 12.96, 7.26], [-2.45, 8.64, 7.38], [-6.21, 8.64, 7.38], [2.16, 2.16, 8.94], [2.16, 15.12, 8.94], [-4.33, 6.47, 10.49], [-4.33, 10.82, 10.49], [-8.64, 8.64, 12.0], [-4.32, 8.64, 12.0], [-2.16, 8.64, 13.53], [-6.48, 8.64, 13.53], [-2.16, 6.48, 15.06], [-6.48, 6.48, 15.06], [-4.32, 6.48, 16.59], [-4.32, 10.8, 16.59], [-4.32, 4.32, 18.11], [-4.32, 8.64, 18.11], [-2.16, 8.64, 19.64], [-6.48, 8.64, 19.64], [-6.48, 10.8, 21.17], [-6.48, 6.48, 21.17], [-4.32, 6.48, 22.7], [-4.32, 10.8, 22.7], [-4.32, 4.32, 24.22], [-4.32, 8.64, 24.22], [-2.18, 8.64, 25.91], [-6.46, 8.64, 25.66], [-2.23, 6.48, 27.48], [-2.23, 10.8, 27.48], [-4.56, 6.21, 28.85], [-4.57, 11.09, 28.86], [-5.08, 8.65, 29.38], [4.31, 4.31, 7.26], [6.19, 8.64, 7.38], [2.44, 8.64, 7.38], [2.16, 10.8, 8.94], [2.16, 6.48, 8.94], [4.32, 6.47, 10.49], [4.32, 10.82, 10.49], [0.0, 8.64, 12.0], [4.32, 8.64, 12.0], [6.48, 8.64, 13.53], [2.16, 8.64, 13.53], [6.48, 6.48, 15.06], [2.16, 6.48, 15.06], [4.32, 6.48, 16.59], [4.32, 10.8, 16.59], [4.32, 4.32, 18.11], [4.32, 8.64, 18.11], [6.48, 8.64, 19.64], [2.16, 8.64, 19.64], [2.16, 10.8, 21.17], [2.16, 6.48, 21.17], [4.32, 6.48, 22.7], [4.32, 10.8, 22.7], [4.32, 4.32, 24.22], [4.32, 8.64, 24.22], [6.46, 8.64, 25.65], [2.18, 8.63, 25.9], [-2.13, 15.07, 27.08], [-2.13, 2.2, 27.07], [4.57, 6.21, 28.85], [4.56, 11.09, 28.84], [5.1, 8.65, 29.39], [-0.01, 8.64, 7.26], [1.87, 12.96, 7.38], [-1.88, 12.96, 7.38], [6.48, 6.48, 8.94], [-2.17, 10.8, 8.94], [-0.0, 10.79, 10.49], [-0.01, 15.14, 10.49], [-4.32, 12.96, 12.0], [0.0, 12.96, 12.0], [2.16, 12.96, 13.53], [-2.16, 12.96, 13.53], [2.16, 10.8, 15.06], [-2.16, 10.8, 15.06], [-0.0, 10.8, 16.59], [0.0, 15.12, 16.59], [0.0, 8.64, 18.11], [0.0, 12.96, 18.11], [2.16, 12.96, 19.64], [-2.16, 12.96, 19.64], [6.48, 6.48, 21.17], [-2.16, 10.8, 21.17], [-0.0, 10.8, 22.7], [0.0, 15.12, 22.7], [0.0, 8.64, 24.22], [0.0, 12.96, 24.22], [2.15, 12.84, 25.75], [-2.15, 12.84, 25.75], [2.24, 10.79, 27.46], [2.13, 15.07, 27.08], [0.01, 10.88, 29.0], [0.0, 15.71, 28.56], [0.01, 13.38, 29.44], [5.79, 8.64, 40.59], [2.91, 8.64, 40.74], [2.91, 8.64, 37.79], [5.79, 8.64, 37.76], [5.82, 8.64, 34.86], [2.93, 8.65, 34.92], [2.85, 8.64, 32.13], [5.8, 8.65, 31.95], [0.02, 2.88, 40.59], [-2.85, 2.88, 40.74], [-2.85, 2.88, 37.79], [0.03, 2.88, 37.76], [0.03, 2.89, 34.85], [-2.85, 2.87, 34.84], [5.71, 11.56, 31.9], [0.03, 2.94, 31.96], [2.91, 5.76, 40.59], [0.03, 5.76, 40.74], [0.03, 5.76, 37.79], [2.91, 5.76, 37.76], [2.91, 5.74, 34.87], [0.03, 5.76, 34.92], [0.02, 5.85, 32.02], [2.87, 5.77, 32.01], [0.02, 14.4, 40.59], [-2.85, 14.4, 40.74], [-2.85, 14.4, 37.79], [0.03, 14.4, 37.76], [0.03, 14.4, 34.85], [-2.85, 14.42, 34.84], [5.71, 5.73, 31.9], [0.03, 14.36, 31.96], [-5.74, 8.64, 40.59], [-8.62, 8.64, 40.74], [-8.61, 8.64, 37.79], [-5.73, 8.64, 37.76], [-5.77, 8.64, 34.86], [-8.62, 8.64, 34.74], [-8.62, 8.65, 31.6], [-5.76, 8.65, 31.96], [-2.86, 11.52, 40.59], [-5.73, 11.52, 40.74], [-5.73, 11.52, 37.79], [-2.85, 11.52, 37.76], [-2.86, 11.54, 34.87], [-5.74, 11.51, 34.84], [-5.66, 11.56, 31.89], [-2.82, 11.52, 32.01], [2.91, 11.52, 40.59], [0.03, 11.52, 40.74], [0.03, 11.52, 37.79], [2.91, 11.52, 37.76], [2.91, 11.54, 34.87], [0.02, 11.53, 34.92], [0.02, 11.44, 32.01], [2.87, 11.52, 32.01], [-2.86, 5.76, 40.59], [-5.73, 5.76, 40.74], [-5.73, 5.76, 37.79], [-2.85, 5.76, 37.76], [-2.85, 5.74, 34.87], [-5.74, 5.78, 34.84], [-5.66, 5.73, 31.89], [-2.82, 5.77, 32.01], [0.02, 8.64, 40.59], [-2.85, 8.64, 40.74], [-2.85, 8.64, 37.79], [0.03, 8.64, 37.76], [0.03, 8.64, 34.92], [-2.88, 8.65, 34.92], [-2.8, 8.64, 32.13], [0.03, 8.65, 32.09]], "relaxed_positions_A": [[8.63, 8.64, 7.26], [1.87, 4.32, 7.38], [-1.88, 4.32, 7.38], [-2.16, 6.48, 8.94], [6.48, 10.8, 8.94], [-0.0, 2.15, 10.49], [-0.01, 6.5, 10.49], [-4.32, 4.32, 12.0], [0.0, 4.32, 12.0], [2.16, 4.32, 13.53], [-2.16, 4.32, 13.53], [2.16, 2.16, 15.06], [-2.16, 2.16, 15.06], [0.0, 2.16, 16.59], [0.0, 6.48, 16.59], [-8.64, 8.64, 18.11], [0.0, 4.32, 18.11], [2.16, 4.32, 19.64], [-2.16, 4.32, 19.64], [-2.16, 6.48, 21.17], [-2.16, 2.16, 21.17], [0.0, 2.16, 22.7], [0.0, 6.48, 22.7], [-8.64, 8.64, 24.22], [0.0, 4.32, 24.22], [2.15, 4.45, 25.74], [-2.15, 4.45, 25.74], [2.15, 2.21, 27.08], [2.24, 6.49, 27.49], [0.0, 1.59, 28.53], [0.01, 6.42, 29.01], [0.0, 3.92, 29.45], [4.31, 12.96, 7.26], [-2.45, 8.64, 7.38], [-6.21, 8.64, 7.38], [2.16, 2.16, 8.94], [2.16, 15.12, 8.94], [-4.33, 6.47, 10.49], [-4.33, 10.82, 10.49], [-8.64, 8.64, 12.0], [-4.32, 8.64, 12.0], [-2.16, 8.64, 13.53], [-6.48, 8.64, 13.53], [-2.16, 6.48, 15.06], [-6.48, 6.48, 15.06], [-4.32, 6.48, 16.59], [-4.32, 10.8, 16.59], [-4.32, 4.32, 18.11], [-4.32, 8.64, 18.11], [-2.16, 8.64, 19.64], [-6.48, 8.64, 19.64], [-6.48, 10.8, 21.17], [-6.48, 6.48, 21.17], [-4.32, 6.48, 22.7], [-4.32, 10.8, 22.7], [-4.32, 4.32, 24.22], [-4.32, 8.64, 24.22], [-2.17, 8.64, 25.89], [-6.46, 8.64, 25.65], [-2.22, 6.49, 27.49], [-2.22, 10.8, 27.49], [-4.55, 6.2, 28.86], [-4.55, 11.09, 28.86], [-5.11, 8.65, 29.39], [4.31, 4.31, 7.26], [6.19, 8.64, 7.38], [2.44, 8.64, 7.38], [2.16, 10.8, 8.94], [2.16, 6.48, 8.94], [4.32, 6.47, 10.49], [4.32, 10.82, 10.49], [0.0, 8.64, 12.0], [4.32, 8.64, 12.0], [6.48, 8.64, 13.53], [2.16, 8.64, 13.53], [6.48, 6.48, 15.06], [2.16, 6.48, 15.06], [4.32, 6.48, 16.59], [4.32, 10.8, 16.59], [4.32, 4.32, 18.11], [4.32, 8.64, 18.11], [6.48, 8.64, 19.64], [2.16, 8.64, 19.64], [2.16, 10.8, 21.17], [2.16, 6.48, 21.17], [4.32, 6.48, 22.7], [4.32, 10.8, 22.7], [4.32, 4.32, 24.22], [4.32, 8.64, 24.22], [6.46, 8.64, 25.65], [2.18, 8.64, 25.88], [-2.14, 15.07, 27.08], [-2.14, 2.21, 27.08], [4.57, 6.21, 28.86], [4.57, 11.08, 28.86], [5.14, 8.65, 29.39], [-0.01, 8.64, 7.26], [1.87, 12.96, 7.38], [-1.88, 12.96, 7.38], [6.48, 6.48, 8.94], [-2.17, 10.8, 8.94], [-0.0, 10.79, 10.49], [-0.01, 15.14, 10.49], [-4.32, 12.96, 12.0], [0.0, 12.96, 12.0], [2.16, 12.96, 13.53], [-2.16, 12.96, 13.53], [2.16, 10.8, 15.06], [-2.16, 10.8, 15.06], [0.0, 10.8, 16.59], [0.0, 15.12, 16.59], [0.0, 8.64, 18.11], [0.0, 12.96, 18.11], [2.16, 12.96, 19.64], [-2.16, 12.96, 19.64], [6.48, 6.48, 21.17], [-2.16, 10.8, 21.17], [0.0, 10.8, 22.7], [0.0, 15.12, 22.7], [0.0, 8.64, 24.22], [0.0, 12.96, 24.22], [2.15, 12.84, 25.74], [-2.15, 12.84, 25.74], [2.24, 10.8, 27.49], [2.15, 15.08, 27.08], [0.01, 10.87, 29.01], [0.0, 15.7, 28.53], [0.01, 13.37, 29.46], [5.78, 8.65, 40.54], [2.9, 8.65, 40.69], [2.9, 8.65, 37.74], [5.78, 8.65, 37.71], [5.81, 8.65, 34.85], [2.92, 8.65, 34.9], [2.84, 8.65, 32.15], [5.8, 8.65, 31.96], [0.02, 2.89, 40.54], [-2.86, 2.89, 40.69], [-2.86, 2.89, 37.74], [0.02, 2.89, 37.71], [0.02, 2.89, 34.84], [-2.85, 2.88, 34.83], [5.71, 11.56, 31.94], [0.02, 2.94, 31.96], [2.9, 5.77, 40.54], [0.02, 5.77, 40.69], [0.02, 5.77, 37.74], [2.9, 5.77, 37.71], [2.9, 5.75, 34.85], [0.02, 5.77, 34.91], [0.02, 5.85, 32.05], [2.87, 5.78, 31.98], [0.02, 14.41, 40.54], [-2.86, 14.41, 40.69], [-2.86, 14.41, 37.74], [0.02, 14.41, 37.71], [0.02, 14.4, 34.84], [-2.85, 14.42, 34.83], [5.71, 5.74, 31.94], [0.02, 14.36, 31.96], [-5.74, 8.65, 40.54], [-8.62, 8.65, 40.69], [-8.62, 8.65, 37.74], [-5.74, 8.65, 37.71], [-5.76, 8.65, 34.85], [-8.62, 8.65, 34.73], [-8.62, 8.65, 31.7], [-5.75, 8.65, 31.96], [-2.86, 11.53, 40.54], [-5.74, 11.53, 40.69], [-5.74, 11.53, 37.74], [-2.86, 11.53, 37.71], [-2.85, 11.55, 34.85], [-5.74, 11.52, 34.83], [-5.66, 11.56, 31.94], [-2.82, 11.52, 31.98], [2.9, 11.53, 40.54], [0.02, 11.53, 40.69], [0.02, 11.53, 37.74], [2.9, 11.53, 37.71], [2.9, 11.55, 34.85], [0.02, 11.53, 34.91], [0.02, 11.45, 32.05], [2.87, 11.52, 31.98], [-2.86, 5.77, 40.54], [-5.74, 5.77, 40.69], [-5.74, 5.77, 37.74], [-2.86, 5.77, 37.71], [-2.85, 5.75, 34.85], [-5.74, 5.78, 34.83], [-5.66, 5.74, 31.94], [-2.82, 5.78, 31.98], [0.02, 8.65, 40.54], [-2.86, 8.65, 40.69], [-2.86, 8.65, 37.74], [0.02, 8.65, 37.71], [0.02, 8.65, 34.89], [-2.87, 8.65, 34.9], [-2.8, 8.65, 32.15], [0.02, 8.65, 32.06]], "largest_force_eV_per_A": 0.032}, "notes_on_the_results": {"warnings": ["CdSe's bare levels, and so the dipole, are those of its partly filled plane, and may be far from a real surface's. So may the line-up, where the crystals hardly bond.", "The Fermi level has reached r²SCAN's own conduction band, whose carriers hold it back, so the barriers are less sure. The edges are read just behind the relaxed atoms.", "HoAs has few states at its Fermi level, which its faces, strain or doping can therefore move, and it's calculated without spin–orbit coupling.", "The joined cell has rearranged, moving an atom of Cd in CdSe by 1.2 Å, and another search could end elsewhere.", "Alone, the slab of CdSe has rearranged, moving an atom of Cd by 1.4 Å. Its bare levels are that slab's, and the work is measured against it."]}, "run_times": ["structure search with the learned potential PET-MAD and D3 (200 atoms): 370 s on 16 vCPUs (AMD EPYC).", "r²SCAN+rVV10 potentials and edges of a bulk crystal in our DFT code (2 atoms): 6 s on 16 vCPUs (Intel Xeon).", "HSE06 band edges of a bulk crystal in our DFT code (2 atoms): 11 s on 16 vCPUs (Intel Xeon).", "r²SCAN+rVV10 relaxation of a slab in our DFT code, 5 runs (72 to 200 atoms): 30 to 2,498 s each on 16 vCPUs (AMD EPYC, Intel Xeon).", "r²SCAN+rVV10 single point of a slab in our DFT code, 4 runs (128 to 200 atoms): 244 to 1,306 s each on 60 vCPUs (AMD EPYC, Intel Xeon).", "r²SCAN+rVV10 single point of a slab in our DFT code (72 atoms): 78 s on 16 vCPUs (Intel Xeon)."]}